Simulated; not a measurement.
{"formula": "TlBaNbSe4", "space_group": "P2_1/m", "property": "orbital make-up of the electronic states", "method": {"name": "r²SCAN+rVV10, with Löwdin's projections of the states", "program": "our DFT code", "known_error": "In our tests on 61 crystals, our DFT code and VASP agreed within 0.05 eV on a centre and 1 point on a share nine times in ten, but another choice of orbitals often changes a share by 10 to 60% of itself, and typically moves a centre by 0.1 eV, or by 0.3 for an early metal's d and 0.7 for a metal's p."}, "notes": ["Our DFT code projects the states on free atoms' orbitals, made orthogonal by Löwdin's method, and our own script averages over energy, so counts and shares are approximate.", "A shell's centre is the mean energy of the middle 80% of its filled states, over all its element's atoms, and its marks are the means around their 10% and 90% points. Its count includes its share of the bonds, so a formally empty shell has one too.", "Energies are from the valence-band top, and states are counted down to −17 eV. A shell may have gaps between its marks, so its centre is a mean and needn't be a level. Weight in a distant band can pull a mark far out, and the centre too.", "The shares of the highest filled and the lowest empty state are means over any states that are degenerate with them. Those within 0.3 eV can differ, since a flatter band nearby can outweigh that state.", "The rest of the states lies in shells that aren't named, such as most elements' outer s, or in no orbital, as between the atoms. Most metals' empty p shells aren't projected on, so their neighbours' counts and shares take in part of that weight.", "The empty d shell of Ba is projected on for the shares, and not for the counts.", "The d shell of Ba is wide enough to take in part of the neighbours' states, so its weight in the filled states can be too high.", "These states are calculated without spin–orbit coupling, which would split Ba 5p, Se 4p and Tl 6p.", "The remaining notes are on the crystal's structure and ground state.", "The gap in r²SCAN+rVV10 is typically 20 to 30% too narrow, by our tests."], "values": {"filled_shells": {"Tl 6s": {"electrons_per_atom": 1.9, "centre_eV": -3.99, "lower_mark_eV": -4.9, "upper_mark_eV": -0.9}, "Tl 6p": {"electrons_per_atom": 0.9, "centre_eV": null, "lower_mark_eV": null, "upper_mark_eV": -1.1}, "Ba 5p": {"electrons_per_atom": 6.0, "centre_eV": -12.34, "lower_mark_eV": -12.8, "upper_mark_eV": -11.4}, "Nb 4d": {"electrons_per_atom": 4.0, "centre_eV": null, "lower_mark_eV": null, "upper_mark_eV": -1.3}, "Se 4p": {"electrons_per_atom": 4.6, "centre_eV": -1.59, "lower_mark_eV": -3.0, "upper_mark_eV": -0.4}}, "shares_within_0.3_eV_of_the_valence_band_top_percent": {"Se 4p": 92, "Ba 5d": 3, "Nb 4d": 2, "Tl 6p": 1, "the rest": 2}, "shares_within_0.3_eV_of_the_conduction_band_bottom_percent": {"Nb 4d": 58, "Se 4p": 21, "Tl 6p": 8, "Ba 5d": 7, "the rest": 6}, "shares_of_the_highest_filled_state_percent": {"Se 4p": 96, "Ba 5d": 1, "Nb 4d": 1, "the rest": 2}, "shares_of_the_lowest_empty_state_percent": {"Nb 4d": 63, "Se 4p": 17, "Ba 5d": 8, "Tl 6p": 6, "the rest": 6}}, "structure": {"cell": {"a": 7.345, "b": 7.139, "c": 9.041, "beta": 107.88}, "sites": [["Tl", "2e", 0.2219, 0.25, 0.4315], ["Ba", "2e", 0.2695, 0.25, 0.9518], ["Nb", "2e", 0.7002, 0.25, 0.7911], ["Se", "2e", 0.875, 0.25, 0.064], ["Se", "2e", 0.9067, 0.25, 0.6322], ["Se", "4f", 0.4861, 0.5118, 0.7341]], "relaxed_in": "r²SCAN+rVV10", "starting_structure": "a guess, made by putting other elements into another crystal's structure, and relaxing or resizing it with learned potentials"}, "ground_state": {"method": "r²SCAN+rVV10", "program": "our DFT code", "energy_above_hull_meV_per_atom": 14, "magnetic_order": "none"}, "notes_on_the_results": {"notes": ["Part of Tl 6p lies far down, among the s bands, which pull its lower mark down to −12.0 eV, and can pull its centre too, which comes out at −3.72 eV, so neither is given as a value.", "Part of Nb 4d lies far down, among the s bands, which pull its lower mark down to −7.2 eV, and can pull its centre too, which comes out at −2.24 eV, so neither is given as a value.", "The highest energy at which Ba 5p holds most of the states is −12.25 eV, with no empty range between that and the next filled states."]}, "run_times": {"this_property": ["Our DFT code, r²SCAN+rVV10 single point with density of states, 2 runs (14 atoms, 48 k-points, 448-point k-mesh for the density of states): 57 s to 1.7 min each on 16 vCPUs (Intel Xeon).", "Of these, the runs added for the analysis of the shells (methods run: r²SCAN+rVV10) used 27 vCPU-minutes.", "Of these, the runs added for the analysis of the band edges (methods run: r²SCAN+rVV10) used 15 vCPU-minutes.", "A calculation may also rest on runs that weren't added for it."]}}